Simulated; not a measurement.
{"material": "Fm-3m Xe(100) on Ia-3 Sc₂O₃(100)", "family": "junctions of semiconductors and insulators", "design": {"substrate": "Sc2O3", "film": "Xe", "fit": 1}, "method": "One abrupt interface between two stoichiometric slabs in vacuum, at 0 K, with the film strained to the substrate. Indices are on the axes of each space group's standard setting. Each crystal was relaxed beforehand in r²SCAN+rVV10 in VASP. The learned potential PET-MAD ranked its faces and endings, and with D3 chose the arrangement, and but for magnetic metals and some other magnets set the film's thinning and inner displacements and each slab's far face, which DFT holds as they are. r²SCAN+rVV10 in our DFT code (PAW, 480 eV, dipole correction) relaxed up to 6 Å on each side of the interface, and the same atoms of each slab alone, for up to three pairs of endings. The values are those of the pair with the highest work of separation less the cost of its two cuts, which is the potential's less what the bare slabs gain in DFT. Band edges are those of the unstrained bulk crystals in HSE06, plus any spin–orbit shift from r²SCAN in VASP, lined up by the atoms' potentials in each slab's middle, and followed to the interface along any field there.", "check_against_measurements": {"summary": "The valence offsets were compared with published measurements on 103 pairs, whatever face was measured, and the conduction offsets on 40, many of them derived from measured gaps. They were 0.91 and 0.93 eV off (root mean square). Half of the valence offsets were within 0.38 eV, but 19 missed by over 1 eV, and the worst by 3.9 eV. Sorted afterwards, those with a face that is said to be made neutral by a partly filled plane, or with a warning of a field, did no better than predicting no change, and those with a gap of over 6 eV were about 1.2 eV off. The work and the dipole are unchecked. About a fifth of the library was added after this comparison: most of its magnets, ordered alloys and semimetals, every crystal of over 24 atoms, and those with Pr, Nd or a noble gas.", "properties": {"valence offset": {"bar": "missed, with a mean error in a change of 0.92 eV, against a bar of 0.35 and 1.76 for predicting no change", "least_change_taken_as_resolved": "0.95 eV"}, "conduction offset": {"bar": "missed, with a mean error in a change of 0.70 eV, against a bar of 0.35 and 1.42 for predicting no change", "least_change_taken_as_resolved": "0.95 eV"}}}, "known_limit": "Our DFT code often warns that a k-mesh, which is shifted off Γ, lacks the crystal's symmetry. For 107 bulk crystals with that warning, the HSE06 gaps were within 0.1 eV of VASP's. Its effect on the slabs is untested.", "warnings": ["Only those faces of Sc₂O₃ that have small cells were tried, so it may have one of lower energy.", "Nothing tests how far the two crystals would react in time, or whether this interface could be grown. Other faces, endings or oxygen contents can give very different values."], "caution": "Some of these results are doubtful; see the notes after them.", "substrate": {"formula": "Sc2O3", "space_group": "Ia-3", "lattice_lengths_A": [9.841, 9.841, 9.841], "face": "(100)", "cells_in_the_ending": 1, "outer_planes_before_relaxing": "O₂, Sc₂ at 1.2 Å, Sc₂ at 1.5 Å, O₆ at 2.3 Å (the cut goes through a plane of O₈, and leaves it partly filled, with O₂)", "on_the_relaxed_bare_face": "each element's outermost atom lies at a depth of 0.0 Å for O and 1.1 Å for Sc", "hse06_gap_eV": 5.69, "r2scan_rvv10_gap_without_spin_orbit_coupling_eV": 4.42, "spin_orbit_coupling_included": false, "bare_ionisation_energy_eV": 7.9, "bare_electron_affinity_eV": 2.22}, "film": {"formula": "Xe", "space_group": "Fm-3m", "lattice_lengths_A": [6.121, 6.121, 6.121], "face": "(100)", "cells_in_the_ending": 1, "outer_planes_before_relaxing": "Xe, Xe at 3.1 Å", "note": "The lattice lengths are the unstrained crystal's, and the bare levels the strained film's.", "hse06_gap_eV": 6.97, "r2scan_rvv10_gap_without_spin_orbit_coupling_eV": 6.83, "spin_orbit_coupling_included": true, "bare_ionisation_energy_eV": 7.96, "bare_electron_affinity_eV": 0.99}, "fit": "5 cells of Xe(100) on 1 of Sc₂O₃(100), with [031] along [001], in 96.9 Å² and 190 atoms; the film is strained by +1.7% and +1.7% in the plane and −2.2% along its normal", "values": {"valence_offset_eV": -0.52, "conduction_offset_eV": 0.76, "work_of_separation_J_per_m2": 0.19, "shortest_distance_across_A": 3.36, "interface_dipole_eV": -0.47, "alignment": "straddling (type I), with the lower conduction edge in Sc₂O₃ and the higher valence edge in Sc₂O₃"}, "standard_errors": {}, "definitions": {"valence_offset_eV": "The film's valence edge less the substrate's.", "conduction_offset_eV": "The film's conduction edge less the substrate's.", "work_of_separation_J_per_m2": "The energy to part the interface into two relaxed slabs, with the film still strained.", "shortest_distance_across_A": "The shortest distance between an atom of the substrate and one of the film.", "interface_dipole_eV": "How far joining raises the film's levels against the substrate's, from where a common vacuum level puts them."}, "search": ["the learned potential PET-MAD, with D3's dispersion, relaxed 32 placings of 2 pairs of endings, and has a work of separation of 0.13 J/m² for this one", "Sc₂O₃ ends, before relaxing and in one cell of its face, in O₂, Sc₂ at 1.2 Å, Sc₂ at 1.5 Å, O₆ at 2.3 Å (the cut goes through a plane of O₈, and leaves it partly filled, with O₂)"], "other_endings": ["in the same DFT with Sc₂O₃ ending in O, Sc₂ at 1.2 Å, Sc₂ at 1.5 Å, O₇ at 2.3 Å (the cut goes through a plane of O₈, and leaves it partly filled, with O), which ranks 0.03 J/m² behind: valence offset −2.15 eV, conduction offset −0.86 eV, dipole −0.41 eV and work of separation 0.27 J/m², with a bare ionisation energy of 6.22 eV for Sc₂O₃ and Xe–Sc nearest across (its joined cell's furthest atom, of Xe, moved 0.81 Å)"], "bonding": "shortest distance across 3.36 Å (Xe–Sc, the film's atom first); contacts within 1.17 times their covalent radii and 0.7 Å of both atoms' shortest: Xe–Sc 2.1 per nm² at 3.36–3.42 Å", "structure": {"cell_A": [[9.841, 0.0, 0.0], [0.0, 9.841, 0.0], [0.0, 0.0, 53.76]], "symbols": "O O Sc Sc Sc Sc O O O O O O O O O O Sc Sc Sc Sc Sc Sc Sc Sc O O O O O O O O O O O O Sc Sc Sc Sc Sc Sc Sc Sc O O O O O O O O O O O O Sc Sc Sc Sc Sc Sc Sc Sc O O O O O O O O O O O O Sc Sc Sc Sc Sc Sc Sc Sc O O O O O O O O O O O O Sc Sc Sc Sc Sc Sc Sc Sc O O O O O O O O O O O O Sc Sc Sc Sc Sc Sc Sc Sc O O O O O O O O O O O O Sc Sc Sc Sc Sc Sc Sc Sc O O O O O O O O O O Sc Sc Sc Sc O O Xe Xe Xe Xe Xe Xe Xe Xe Xe Xe Xe Xe Xe Xe Xe Xe Xe Xe Xe Xe Xe Xe Xe Xe Xe Xe Xe Xe Xe Xe", "substrate_atoms": 160, "positions_from_the_learned_potential_A": [[8.49, 6.12, 7.44], [6.27, 3.73, 7.44], [5.44, 2.52, 8.6], [9.33, 7.32, 8.6], [2.46, 0.0, 9.01], [7.38, 4.93, 8.56], [1.29, 8.14, 9.29], [8.74, 3.51, 9.59], [6.02, 6.34, 9.59], [3.63, 1.71, 9.29], [8.37, 8.75, 9.59], [6.4, 1.09, 9.59], [6.05, 3.67, 10.11], [1.22, 0.99, 10.09], [8.71, 6.17, 10.11], [3.7, 8.85, 10.1], [7.26, 7.45, 10.76], [7.51, 2.39, 10.76], [2.5, 2.33, 10.96], [2.43, 7.51, 10.96], [5.04, 0.36, 10.87], [9.57, 4.61, 10.98], [9.73, 9.48, 10.87], [5.19, 5.23, 10.98], [8.82, 1.15, 11.84], [3.82, 3.74, 11.79], [5.95, 8.69, 11.85], [1.11, 6.1, 11.79], [3.43, 1.07, 12.17], [1.5, 8.77, 12.17], [6.5, 6.04, 12.25], [8.26, 3.8, 12.25], [3.78, 6.43, 12.1], [6.12, 1.5, 12.3], [8.65, 8.34, 12.3], [1.14, 3.41, 12.1], [2.46, 4.92, 12.91], [7.38, 9.84, 13.0], [9.48, 2.45, 13.33], [0.32, 7.38, 13.32], [5.28, 7.4, 13.33], [4.6, 2.46, 13.32], [7.38, 4.92, 13.73], [2.46, 0.0, 13.7], [6.09, 3.4, 14.39], [3.75, 8.32, 14.39], [1.17, 1.52, 14.39], [8.67, 6.44, 14.39], [6.44, 8.78, 14.49], [8.32, 1.07, 14.49], [3.4, 3.85, 14.49], [1.52, 5.99, 14.49], [1.07, 8.67, 14.84], [5.99, 6.09, 14.84], [3.85, 1.17, 14.84], [8.78, 3.75, 14.84], [2.46, 2.46, 15.78], [2.46, 7.38, 15.78], [7.38, 7.38, 15.78], [7.38, 2.46, 15.78], [0.0, 5.27, 15.78], [4.92, 9.49, 15.78], [4.92, 4.57, 15.78], [0.0, 0.35, 15.78], [3.85, 6.09, 16.72], [8.78, 8.67, 16.72], [1.07, 3.75, 16.72], [5.99, 1.17, 16.72], [8.32, 5.99, 17.07], [6.44, 3.85, 17.07], [1.52, 1.07, 17.07], [3.4, 8.78, 17.07], [8.67, 1.52, 17.18], [1.17, 6.44, 17.18], [3.75, 3.4, 17.18], [6.09, 8.32, 17.18], [7.38, 0.0, 17.89], [2.46, 4.92, 17.89], [4.57, 7.38, 18.24], [5.27, 2.46, 18.24], [0.35, 2.46, 18.24], [9.49, 7.38, 18.24], [2.46, 0.0, 18.59], [7.38, 4.92, 18.59], [1.17, 8.32, 19.31], [8.67, 3.4, 19.31], [6.09, 6.44, 19.31], [3.75, 1.52, 19.31], [1.52, 3.85, 19.41], [3.4, 5.99, 19.41], [8.32, 8.78, 19.41], [6.44, 1.07, 19.41], [5.99, 3.75, 19.77], [1.07, 1.17, 19.77], [8.78, 6.09, 19.77], [3.85, 8.67, 19.77], [7.38, 7.38, 20.7], [7.38, 2.46, 20.7], [2.46, 2.46, 20.7], [2.46, 7.38, 20.7], [4.92, 0.35, 20.7], [0.0, 4.57, 20.7], [0.0, 9.49, 20.7], [4.92, 5.27, 20.7], [8.78, 1.17, 21.64], [3.85, 3.75, 21.64], [5.99, 8.67, 21.64], [1.07, 6.09, 21.64], [3.4, 1.07, 21.99], [1.52, 8.78, 21.99], [6.44, 5.99, 21.99], [8.32, 3.85, 21.99], [3.75, 6.44, 22.1], [6.09, 1.52, 22.1], [8.67, 8.32, 22.1], [1.17, 3.4, 22.1], [2.46, 4.92, 22.75], [7.38, 9.84, 22.78], [9.52, 2.46, 23.16], [0.36, 7.4, 23.16], [5.24, 7.38, 23.16], [4.56, 2.44, 23.16], [7.38, 4.92, 23.57], [2.46, 9.84, 23.49], [6.06, 3.41, 24.39], [3.73, 8.34, 24.2], [1.2, 1.5, 24.19], [8.7, 6.43, 24.38], [6.41, 8.78, 24.32], [8.35, 1.06, 24.31], [3.34, 3.8, 24.24], [1.58, 6.04, 24.24], [1.02, 8.69, 24.64], [6.03, 6.1, 24.7], [3.9, 1.15, 24.65], [8.73, 3.74, 24.7], [2.59, 2.38, 25.72], [2.34, 7.45, 25.72], [7.35, 7.53, 25.52], [7.41, 2.3, 25.52], [0.26, 5.23, 25.49], [4.82, 9.48, 25.64], [4.65, 4.61, 25.5], [0.1, 0.36, 25.63], [3.8, 6.17, 26.37], [8.63, 8.84, 26.42], [1.13, 3.68, 26.36], [6.13, 1.0, 26.44], [1.48, 1.09, 26.9], [3.44, 8.74, 26.91], [8.58, 1.7, 27.14], [1.09, 6.33, 26.89], [3.82, 3.51, 26.9], [6.19, 8.14, 27.17], [7.39, 9.84, 27.52], [2.44, 4.92, 27.89], [4.4, 7.31, 27.9], [0.51, 2.52, 27.87], [1.36, 3.72, 29.04], [3.51, 6.12, 29.05], [8.65, 8.65, 46.32], [9.64, 5.69, 43.21], [8.66, 8.63, 40.16], [9.64, 5.68, 37.16], [8.67, 8.71, 34.05], [9.4, 5.84, 31.0], [0.77, 2.74, 46.32], [1.77, 9.62, 43.21], [0.78, 2.73, 40.16], [1.77, 9.62, 37.16], [0.76, 2.7, 33.86], [1.72, 9.58, 30.57], [4.71, 0.77, 46.32], [5.7, 7.66, 43.21], [4.72, 0.76, 40.16], [5.7, 7.65, 37.16], [4.7, 0.68, 34.15], [5.66, 7.68, 31.12], [6.68, 4.71, 46.32], [7.67, 1.75, 43.21], [6.69, 4.7, 40.16], [7.67, 1.74, 37.16], [6.74, 4.69, 34.16], [7.58, 1.45, 30.55], [2.74, 6.68, 46.32], [3.74, 3.72, 43.21], [2.75, 6.67, 40.16], [3.74, 3.71, 37.16], [2.67, 6.64, 33.98], [4.06, 3.52, 31.2]], "relaxed_positions_A": [[8.49, 6.12, 7.44], [6.27, 3.73, 7.44], [5.44, 2.52, 8.6], [9.33, 7.32, 8.6], [2.46, 0.0, 9.01], [7.38, 4.93, 8.56], [1.29, 8.14, 9.29], [8.74, 3.51, 9.59], [6.02, 6.34, 9.59], [3.63, 1.71, 9.29], [8.37, 8.75, 9.59], [6.4, 1.09, 9.59], [6.05, 3.67, 10.11], [1.22, 0.99, 10.09], [8.71, 6.17, 10.11], [3.7, 8.85, 10.1], [7.26, 7.45, 10.76], [7.51, 2.39, 10.76], [2.5, 2.33, 10.96], [2.43, 7.51, 10.96], [5.04, 0.36, 10.87], [9.57, 4.61, 10.98], [9.73, 9.48, 10.87], [5.19, 5.23, 10.98], [8.82, 1.15, 11.84], [3.82, 3.74, 11.79], [5.95, 8.69, 11.85], [1.11, 6.1, 11.79], [3.43, 1.07, 12.17], [1.5, 8.77, 12.17], [6.5, 6.04, 12.25], [8.26, 3.8, 12.25], [3.78, 6.43, 12.1], [6.12, 1.5, 12.3], [8.65, 8.34, 12.3], [1.14, 3.41, 12.1], [2.46, 4.92, 12.91], [7.38, 9.84, 13.0], [9.48, 2.45, 13.33], [0.32, 7.38, 13.32], [5.28, 7.4, 13.33], [4.6, 2.46, 13.32], [7.38, 4.92, 13.73], [2.46, 0.0, 13.7], [6.09, 3.4, 14.39], [3.75, 8.32, 14.39], [1.17, 1.52, 14.39], [8.67, 6.44, 14.39], [6.44, 8.78, 14.49], [8.32, 1.07, 14.49], [3.4, 3.85, 14.49], [1.52, 5.99, 14.49], [1.07, 8.67, 14.84], [5.99, 6.09, 14.84], [3.85, 1.17, 14.84], [8.78, 3.75, 14.84], [2.46, 2.46, 15.78], [2.46, 7.38, 15.78], [7.38, 7.38, 15.78], [7.38, 2.46, 15.78], [0.0, 5.27, 15.78], [4.92, 9.49, 15.78], [4.92, 4.57, 15.78], [0.0, 0.35, 15.78], [3.85, 6.09, 16.72], [8.78, 8.67, 16.72], [1.07, 3.75, 16.72], [5.99, 1.17, 16.72], [8.32, 5.99, 17.07], [6.44, 3.85, 17.07], [1.52, 1.07, 17.07], [3.4, 8.78, 17.07], [8.67, 1.52, 17.18], [1.17, 6.44, 17.18], [3.75, 3.4, 17.18], [6.09, 8.32, 17.18], [7.38, 0.0, 17.89], [2.46, 4.92, 17.89], [4.57, 7.38, 18.24], [5.27, 2.46, 18.24], [0.35, 2.46, 18.24], [9.49, 7.38, 18.24], [2.46, 0.0, 18.59], [7.38, 4.92, 18.59], [1.17, 8.32, 19.31], [8.67, 3.4, 19.31], [6.09, 6.44, 19.31], [3.75, 1.52, 19.31], [1.52, 3.85, 19.41], [3.4, 5.99, 19.41], [8.32, 8.78, 19.41], [6.44, 1.07, 19.41], [5.99, 3.75, 19.77], [1.07, 1.17, 19.77], [8.78, 6.09, 19.77], [3.85, 8.67, 19.77], [7.38, 7.38, 20.7], [7.38, 2.46, 20.7], [2.46, 2.46, 20.7], [2.46, 7.38, 20.7], [4.92, 0.35, 20.7], [0.0, 4.57, 20.7], [0.0, 9.49, 20.7], [4.92, 5.27, 20.7], [8.78, 1.17, 21.64], [3.85, 3.75, 21.64], [5.99, 8.67, 21.64], [1.07, 6.09, 21.64], [3.4, 1.07, 21.99], [1.52, 8.78, 21.99], [6.44, 5.99, 21.99], [8.32, 3.85, 21.99], [3.75, 6.44, 22.1], [6.09, 1.52, 22.1], [8.67, 8.32, 22.1], [1.17, 3.4, 22.1], [2.46, 4.92, 22.76], [7.38, 9.84, 22.79], [9.52, 2.46, 23.17], [0.36, 7.4, 23.17], [5.24, 7.38, 23.17], [4.56, 2.44, 23.17], [7.38, 4.92, 23.58], [2.46, 9.84, 23.5], [6.06, 3.41, 24.39], [3.73, 8.33, 24.21], [1.19, 1.5, 24.2], [8.7, 6.43, 24.39], [6.42, 8.78, 24.32], [8.34, 1.06, 24.31], [3.34, 3.81, 24.25], [1.58, 6.03, 24.25], [1.02, 8.69, 24.65], [6.02, 6.1, 24.71], [3.9, 1.15, 24.65], [8.73, 3.74, 24.7], [2.58, 2.39, 25.73], [2.34, 7.44, 25.73], [7.35, 7.53, 25.54], [7.41, 2.3, 25.52], [0.26, 5.22, 25.51], [4.82, 9.47, 25.65], [4.65, 4.61, 25.52], [0.1, 0.37, 25.64], [3.8, 6.17, 26.4], [8.61, 8.85, 26.43], [1.11, 3.67, 26.39], [6.15, 0.99, 26.43], [1.5, 1.08, 26.89], [3.43, 8.74, 26.92], [8.59, 1.68, 27.13], [1.08, 6.33, 26.9], [3.82, 3.51, 26.91], [6.17, 8.16, 27.16], [7.38, 9.84, 27.54], [2.43, 4.92, 27.91], [4.38, 7.34, 27.93], [0.52, 2.48, 27.9], [1.37, 3.7, 29.06], [3.44, 6.16, 29.06], [8.66, 8.64, 46.15], [9.66, 5.68, 43.04], [8.67, 8.62, 39.99], [9.66, 5.67, 36.99], [8.68, 8.71, 33.99], [9.43, 5.95, 30.87], [0.79, 2.73, 46.15], [1.78, 9.61, 43.04], [0.8, 2.72, 39.99], [1.78, 9.6, 36.99], [0.77, 2.71, 33.76], [1.77, 9.63, 30.3], [4.73, 0.76, 46.15], [5.72, 7.64, 43.04], [4.74, 0.75, 39.99], [5.72, 7.64, 36.99], [4.71, 0.68, 34.07], [5.69, 7.72, 31.06], [6.7, 4.7, 46.15], [7.69, 1.74, 43.04], [6.7, 4.68, 39.99], [7.69, 1.73, 36.99], [6.75, 4.71, 34.07], [7.69, 1.41, 30.57], [2.76, 6.67, 46.15], [3.75, 3.71, 43.04], [2.77, 6.65, 39.99], [3.75, 3.7, 36.99], [2.69, 6.64, 33.88], [4.12, 3.48, 31.12]], "largest_force_eV_per_A": 0.04}, "notes_on_the_results": {"warnings": ["Sc₂O₃'s bare levels, and so the dipole, are those of its partly filled plane, and may be far from a real surface's. So may the line-up, where the crystals hardly bond."]}, "run_times": ["structure search with the learned potential PET-MAD and D3 (190 atoms): 685 s on 16 vCPUs (AMD EPYC).", "r²SCAN+rVV10 potentials and edges of a bulk crystal in our DFT code, 2 runs (1 to 40 atoms): 4 to 10 s each on 16 vCPUs (AMD EPYC, Intel Xeon).", "HSE06 band edges of a bulk crystal in our DFT code (40 atoms): 41 s on 60 vCPUs (AMD EPYC).", "HSE06 band edges of a bulk crystal in our DFT code (1 atoms): 6 s on 16 vCPUs (AMD EPYC).", "r²SCAN+rVV10 relaxation of a slab in our DFT code, 5 runs (30 to 190 atoms): 55 to 453 s each on 16 vCPUs (AMD EPYC, Intel Xeon).", "r²SCAN+rVV10 single point of a slab in our DFT code, 5 runs (30 to 190 atoms): 14 to 339 s each on 16 vCPUs (AMD EPYC, Intel Xeon)."]}